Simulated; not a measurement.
{"formula": "AgCm3SnS7", "space_group": "P6_3", "property": "orbital make-up of the electronic states", "method": {"name": "r²SCAN, with Löwdin's projections of the states", "program": "our DFT code", "known_error": "In our tests on 61 crystals, our DFT code and VASP agreed within 0.05 eV on a centre and 1 point on a share nine times in ten, but another choice of orbitals often changes a share by 10 to 60% of itself, and typically moves a centre by 0.1 eV, or by 0.3 for an early metal's d and 0.7 for a metal's p."}, "notes": ["Our DFT code projects the states on free atoms' orbitals, made orthogonal by Löwdin's method, and our own script averages over energy, so counts and shares are approximate.", "A shell's centre is the mean energy of the middle 80% of its filled states, over all its element's atoms, and its marks are the means around their 10% and 90% points. Its count includes its share of the bonds, so a formally empty shell has one too.", "Energies are from the valence-band top, and states are counted down to −12 eV, or −17 for Cm 6d, Sn 5s, Sn 5p and S 3p. A shell may have gaps between its marks, so its centre is a mean and needn't be a level. Weight in a distant band can pull a mark far out, and the centre too.", "In reality the 5f states of Cm are much changed by spin–orbit coupling and by correlation, which are left out, so their figures are only a rough guide.", "The shares of the highest filled and the lowest empty state are means over any states that are degenerate with them. Those within 0.3 eV can differ, since a flatter band nearby can outweigh that state.", "The rest of the states lies in shells that aren't named, such as most elements' outer s, or in no orbital, as between the atoms. Most metals' empty p shells aren't projected on, so their neighbours' counts and shares take in part of that weight.", "The d shell of Cm is wide enough to take in part of the neighbours' states, so its weight in the filled states can be too high.", "These states are calculated without spin–orbit coupling, which would split Sn 5p.", "The remaining notes are on the crystal's structure and ground state.", "Nearly all the compounds of Cm from which the hull is built are copies of like elements' compounds, so a missing competing phase is likelier than usual.", "The gap in r²SCAN is typically 20 to 30% too narrow, by our tests.", "r²SCAN can choose the wrong magnetic order, or give one to a crystal that really has none."], "caution": "The crystal's structure or ground state is in some doubt; see the notes after the results.", "values": {"filled_shells": {"Ag 4d": {"electrons_per_atom": 9.8, "centre_eV": -3.69, "lower_mark_eV": -4.6, "upper_mark_eV": -1.4}, "Cm 6d": {"electrons_per_atom": 1.8, "centre_eV": null, "lower_mark_eV": null, "upper_mark_eV": -1.0}, "Cm 5f": {"electrons_per_atom": 7.1, "centre_eV": -2.68, "lower_mark_eV": -3.0, "upper_mark_eV": -2.0}, "Sn 5s": {"electrons_per_atom": 1.2, "centre_eV": -8.43, "lower_mark_eV": -13.5, "upper_mark_eV": -4.9}, "Sn 5p": {"electrons_per_atom": 1.9, "centre_eV": null, "lower_mark_eV": null, "upper_mark_eV": -2.1}, "S 3p": {"electrons_per_atom": 4.6, "centre_eV": -2.36, "lower_mark_eV": -4.5, "upper_mark_eV": -0.7}}, "shares_within_0.3_eV_of_the_valence_band_top_percent": {"S 3p": 74, "Ag 4d": 12, "Cm 5f": 6, "Cm 6d": 5, "the rest": 3}, "shares_within_0.3_eV_of_the_conduction_band_bottom_percent": {"Cm 5f": 29, "S 3p": 25, "Sn 5s": 22, "Cm 6d": 13, "Sn 5p": 2, "the rest": 9}, "shares_of_the_highest_filled_state_percent": {"S 3p": 77, "Ag 4d": 11, "Cm 5f": 6, "Cm 6d": 3, "the rest": 2}, "shares_of_the_lowest_empty_state_percent": {"Sn 5s": 26, "S 3p": 25, "Cm 5f": 23, "Cm 6d": 13, "Sn 5p": 3, "the rest": 11}, "other_spins_edge_below_the_valence_band_top_eV": 0.1, "other_spins_edge_above_the_conduction_band_bottom_eV": 0.04, "top_and_bottom_have_opposite_spins": true}, "structure": {"cell": {"a": 10.022, "c": 6.219}, "sites": [["Ag", "2a", 0, 0, 0], ["Cm", "6c", 0.1473, 0.3618, 0.1796], ["Sn", "2b", "1/3", "2/3", 0.7472], ["S", "2b", "1/3", "2/3", 0.3645], ["S", "6c", 0.0873, 0.5667, 0.923], ["S", "6c", 0.1176, 0.2727, 0.61]], "relaxed_in": "r²SCAN", "starting_structure": "a guess, made by putting other elements into another crystal's structure, with its cell estimated from like compounds, by learned potentials and a fit to DFT's volumes"}, "ground_state": {"method": "r²SCAN", "program": "our DFT code", "energy_above_hull_meV_per_atom": 6, "magnetic_order": "ferrimagnetic", "kind_of_order_is_decided_in_this_method": false}, "notes_on_the_results": {"notes": ["Part of Cm 6d lies far down, among the s bands, which pull its lower mark down to −12.1 eV, and can pull its centre too, which comes out at −3.98 eV, so neither is given as a value.", "Part of Sn 5p lies far down, among the s bands, which pull its lower mark down to −12.5 eV, and can pull its centre too, which comes out at −6.01 eV, so neither is given as a value.", "The remaining notes are on the crystal's structure and ground state.", "The crystal's relaxation moved far from the starting structure.", "The magnetic order is undecided, since the lowest states are too close to rank with confidence.", "The gap depends on the order: in r²SCAN and on the same k-points, another state, with opposed spins and no net moment, has a gap that is 0.06 eV wider."]}, "run_times": {"this_property": ["Our DFT code, r²SCAN single point with density of states (24 atoms, 36 k-points, 441-point k-mesh for the density of states, spin-polarised): 3.4 min on 16 vCPUs (AMD EPYC)."]}}